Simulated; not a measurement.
{"formula": "FrAtCl4", "space_group": "C2/c", "property": "Bader charges", "method": {"name": "r²SCAN+rVV10, with Bader's analysis of the density", "program": "our DFT code", "known_error": "In our tests on over 100 crystals, our DFT code's and VASP's mean charges of an element differed by 0.01 e in the median, and by about 0.3 e at most, in perchlorates, where our DFT code's match a calculation with all the electrons."}, "notes": ["A Bader charge is not an oxidation state: in a salt it's usually smaller, and in an alloy it also counts how the atoms share the space.", "Our own script averages the atoms' charges, and gives any maximum of the density on a bond between two like atoms of a non-metal or metalloid to those atoms.", "The values leave out spin–orbit coupling.", "The remaining notes are on the crystal's structure and ground state.", "Nearly all the compounds of At and Fr from which the hull is built are copies of like elements' compounds, so a missing competing phase is likelier than usual.", "Spin–orbit coupling, left out unless a result names it, is strong in At. In our r²SCAN tests it raised four astatides' formation energies by 0.2 eV per At atom, lowered KAtF₄'s by as much, and narrowed the astatides' gaps by up to 0.9 eV.", "The gap of a halide in r²SCAN+rVV10 is typically 25 to 35% too narrow, by our tests."], "values": {"mean_charges_e": {"Fr": 0.89, "At": 1.34, "Cl": -0.56}, "mean_basin_volumes_Å3": {"Fr": 41.5, "At": 31.2, "Cl": 33.2}}, "structure": {"cell": {"a": 12.835, "b": 5.952, "c": 10.882, "beta": 96.54}, "sites": [["Fr", "4e", 0, 0.2507, 0.25], ["At", "4c", 0.25, 0.25, 0], ["Cl", "8f", 0.0517, 0.2471, 0.9258], ["Cl", "8f", 0.223, 0.0838, 0.646]], "relaxed_in": "r²SCAN+rVV10", "starting_structure": "a guess, made by putting other elements into another crystal's structure, with its cell estimated from like compounds, by learned potentials and a fit to DFT's volumes"}, "ground_state": {"method": "r²SCAN+rVV10", "program": "our DFT code", "energy_above_hull_meV_per_atom": 0, "magnetic_order": "none"}, "run_times": {"this_property": ["Our DFT code, r²SCAN+rVV10 single point with Bader charges (12 atoms, 108 k-points): 9 s on 16 vCPUs (AMD EPYC)."]}}